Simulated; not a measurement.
{"formula": "BaY4Si3O13", "space_group": "P6_3", "property": "elastic stiffness", "method": {"name": "r²SCAN, from the stresses under small strains with the atoms relaxed, at 0 K", "program": "dft", "known_error": "In our tests of r²SCAN on semiconductors and insulators without moments, the bulk modulus was typically 6% from the measured one (167 crystals), and the shear modulus 4%, mostly too high (57)."}, "notes": ["The remaining notes are on the crystal's structure and ground state.", "The gap in r²SCAN is typically 20 to 30% too narrow, by our tests."], "caution": "Some of these results are doubtful; see the notes after them.", "values": {"bulk_modulus_GPa": null, "shear_modulus_GPa": null, "young_modulus_GPa": null, "poisson_ratio": null, "elastically_stable": null, "elastic_constants_GPa": null, "density_g_per_cm3": 4.85}, "structure": {"cell": {"a": 9.41, "c": 7.017}, "sites": [["Ba", "2b", "1/3", "2/3", -0.0034], ["Y", "2b", "1/3", "2/3", 0.4982], ["Y", "6c", 0.005, 0.7709, 0.2453], ["Si", "6c", 0.0213, 0.6349, 0.7493], ["O", "2a", 0, 0, 0.2672], ["O", "6c", 0.1009, 0.7571, 0.9317], ["O", "6c", 0.0699, 0.7604, 0.5691], ["O", "6c", 0.1068, 0.5229, 0.7112], ["O", "6c", 0.1756, 0.4708, 0.2818]], "relaxed_in": "r²SCAN", "starting_structure": "a guess, made by putting other elements into a known structure and scaling its cell"}, "ground_state": {"method": "r²SCAN", "program": "dft", "energy_above_hull_meV_per_atom": 23, "magnetic_order": "none"}, "notes_on_the_results": {"notes": ["A strain of about 1% moves atoms by up to 0.23 Å, too far for the stresses to be taken as linear in it, so there are no reliable elastic constants. The crystal is very soft along that motion, or unstable. Atoms of the site O3, counting that element's sites in the structure's order, move furthest, one of them roughly along [1−10], under the strain ε₁ = −1%, ε₄ = −1.5% (x along a and y in the plane of a and b).", "A linear fit to the stresses all the same gives, in GPa, C₁₁ = 221, C₁₂ = 89.4, C₁₃ = 90.1, C₃₃ = 237, C₄₄ = 25.3 (atoms relaxed under strains of about 1%, x along a and y in the plane of a and b). Hill's mean of those gives a bulk modulus of 135 GPa and a shear modulus of 45.5 GPa. These numbers may be far off, and don't count as results."]}, "run_times": {"this_property": ["r²SCAN relaxation in a fixed cell for the elastic constants, 4 runs (42 atoms, 36 k-points): from 35 s to 2.2 min (both of those: 6 steps) on 16 vCPUs, summing to 4.4 min."]}}